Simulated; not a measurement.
{"reaction": "Pt(CH3)2(cod) + HCl → PtH(CH3)2(cod)Cl", "what": "Oxidative addition in the gas: the metal inserts into the Cl–H bond of HCl.", "abbreviations": {"cod": "1,5-cyclooctadiene, C8H12"}, "about": "One reaction of two uncharged molecules in the gas. The first is a precursor for atomic layer or chemical vapour deposition, a fragment of one or the product of its earlier exchanges, and the other a co-reactant, etchant, by-product or radical that it may meet. Such reactions run where doses overlap, and are only analogues of those on a surface. The reaction was listed by rule, so the same pair may react faster in another way, and its molecules may never have been made. Each is taken as a monomer, though some, such as BH3 and many of Al's, dimerise. Formulas show which atoms are joined, and no multiple bonds.", "method": {"program": "PySCF 2.15.1, in Gaussian basis sets with density fitting. Elements beyond Kr have scalar-relativistic core potentials, and lighter ones no relativity.", "search": "The learned potential OrbMol-v2 searched each molecule's shapes, conformers and spins. It sought the path from random guesses with the bonds half made, and by drawing the free molecules together, and followed each saddle down on both sides. Isomers of one complex are taken to interconvert freely.", "structures": "The lowest few forms of each molecule and the lowest path's saddles were relaxed in ωB97X-D3(BJ), in def2-TZVP with def2-SVP on C and H. So were that path's intermediates, and the reactants' complex and the deepest one where the potential binds them by over 34 kJ/mol, in one whole spin. That functional also gave the harmonic vibrations (by finite differences), the dipoles, the Mayer bond orders and the Hirshfeld charges, whose free atoms are spherical, spin-restricted Hartree–Fock ones.", "energies": "Single points on those structures in def2-TZVPD, with no counterpoise correction. ωB97M-V is the main method, and each molecule has the spin that is lowest in it. Open shells are unrestricted, and so is a singlet saddle, pair's complex or molecule with a partly filled d shell, where ωB97X-D3(BJ) finds that lower. Those states were tested for stability only in that functional, from which the others start. The d⁰ molecules of Cr, Ru and Os were tested too, unless a doubt says otherwise, but are taken as open shells only where all four functionals prefer that by 8 kJ/mol or more, since exact exchange favours it. Other singlet molecules are restricted and untested. r²SCAN has no exact exchange, and usually puts barriers too low. Spin–orbit coupling is left out, but for the levels of free O, OH and halogen atoms, which are from separate first-order PBE0 runs in our DFT code.", "thermal_terms": "Ideal gases at 1 bar, of rigid rotors with unscaled harmonic vibrations, each in one conformer. The entropy of modes under about 100 cm⁻¹ is damped by Grimme's formula. All the methods share these terms.", "rates": "Transition-state theory from the free reactants over each saddle, with Eckart's tunnelling. That is in series with their meeting, as hard spheres 5 Å across, and with the products' parting, by detailed balance with such a meeting (or for a single product, with its falling apart at kT/h). They're forward rates, in the limit of high pressure, with any complex in a steady state. An error of 10 kJ/mol changes one eightfold at 300 °C. The shared entropies' error can be tenfold too, and isn't in the spread."}, "known_errors": ["Against measurements on small molecules, ωB97M-V missed three of our five marks. Its reaction enthalpies are off by 7 kJ/mol on average (8%) in 27 cases with no transition metal, which passed, and by 20 (24%) in 14 with one, which missed. Its 16 rates of abstraction are off threefold on average, which passed. Its 12 other rates are off twentyfold, and their changes between like cases by 106%, which missed. The worst are its only two of transition metals: Ti(NMe2)4 with NH3 is ten million times too slow, for no known reason, and Fe(CO)4 with H2, which changes spin, 20,000 times too fast. Its 20 activation energies are off by 7 kJ/mol (42%), which missed. In that order CCSD(T), which lacks that Ti case, is off by 6%, 16%, elevenfold, eightfold and 21%. Four more cases have no calculated rate. Nearly all the rates are of silanes and germanes, and none is of Mo, W, Ru, Rh or Ir, nor of an exchange between centres, a silylation, an addition to an oxo or a transfer of O.", "In 47 random cases with a rate, most of them small, a separate search from other random starts gave one over ten times higher in 1 (2%), by 300,000 times, and over ten times lower in 2.", "DFT refines only the potential's lowest saddle for a stage, unless that fails. "], "molecules": {"Pt(CH3)2(cod)": {"spin": "singlet", "charges_e": ["Pt +0.36"], "dipole_D": 3.82, "symmetry_number": 2}, "HCl": {"spin": "singlet", "reacting_bonds": ["Cl–H 1.28 Å, order 0.99"], "charges_e": ["Cl -0.13"], "dipole_D": 1.26, "symmetry_number": 1}, "PtH(CH3)2(cod)Cl": {"spin": "singlet", "reacting_bonds": ["Pt–Cl 2.44 Å, order 0.67", "Pt–H 1.55 Å, order 0.80"], "charges_e": ["Pt +0.47"], "dipole_D": 6.33, "symmetry_number": 1}}, "the_parted_bond_in_the_product": "Cl–H 3.97 Å, order 0.10", "reaction_enthalpy_at_298_K_kJ_mol": {"ωB97M-V": -14.1, "PW6B95-D3(BJ)": -7.4, "PBE0-D3(BJ)": -7.7, "r²SCAN-D4": -17.6, "range": "10.2 kJ/mol, 87% of their mean size", "signs": "agree"}, "of_which_zero_point_kJ_mol": 15.9, "reaction_entropy_at_298_K_J_mol_K": -143.3, "ωB97M-V_reaction_free_energy_at_1_bar_kJ_mol": {"100 °C": 39.6, "200 °C": 54.2, "300 °C": 68.9, "400 °C": 83.5}, "paths": [{"whole_spin": "singlet", "tries": 160, "path": "The lowest found. A lower one may exist.", "stages": [{"saddle_between": "the reactants' complex and the product, by descents on the potential, whose saddle is like this one", "imaginary_mode_cm-1": "601i", "enthalpy_over_the_free_reactants_at_298_K_kJ_mol": {"ωB97M-V": 100.9, "PW6B95-D3(BJ)": 96.4, "PBE0-D3(BJ)": 92.9, "r²SCAN-D4": 82.1, "range": "18.8 kJ/mol, 20% of their mean size", "signs": "agree"}, "of_which_zero_point_kJ_mol": 1.2, "entropy_at_298_K_J_mol_K": -133.1, "parting": ["Cl–H 1.62 Å, order 0.45"], "forming": ["Pt–Cl 2.69 Å, order 0.34", "Pt–H 1.64 Å, order 0.50"], "charge_on_the_first_reactants_atoms_e": 0.23, "structure_Å": "Pt 0.00 0.00 0.00; C 2.01 0.12 -0.36; H 2.57 0.38 0.55; H 2.42 -0.81 -0.77; H 2.15 0.92 -1.11; C 0.56 -1.33 1.48; H 0.55 -0.81 2.46; H -0.15 -2.17 1.52; H 1.56 -1.73 1.31; C -2.31 0.11 -0.16; H -2.53 -0.83 -0.67; C -2.02 0.04 1.18; H -2.02 -0.95 1.63; C -2.06 1.20 2.17; H -2.88 1.87 1.89; H -2.33 0.80 3.15; C -0.75 2.01 2.33; H -0.97 2.95 2.86; H -0.07 1.45 3.00; C 0.01 2.30 1.06; H 1.10 2.39 1.18; C -0.51 2.54 -0.17; H 0.20 2.77 -0.98; C -1.98 2.66 -0.50; H -2.09 3.39 -1.32; H -2.51 3.10 0.36; C -2.65 1.35 -0.95; H -3.75 1.48 -0.95; H -2.37 1.15 -2.00; Cl -0.24 -0.49 -2.64; H -0.03 -1.14 -1.17"}], "lowest_complexes_found": [{"what": "the reactants' complex", "enthalpy_over_the_free_reactants_at_298_K_kJ_mol": {"ωB97M-V": -27.2, "PW6B95-D3(BJ)": -26.6, "PBE0-D3(BJ)": -31.9, "r²SCAN-D4": -33.4, "range": "6.8 kJ/mol, 23% of their mean size", "signs": "agree"}, "entropy_at_298_K_J_mol_K": -125.1, "parting": ["Cl–H 1.31 Å, order 0.82"], "forming": ["Pt–Cl 3.55 Å, order 0.11", "Pt–H 2.26 Å, order 0.09"], "charge_on_the_first_reactants_atoms_e": 0.07}]}], "rates": {"°C": [100, 200, 300, 400], "log10_rate_constant_cm3_per_molecule_and_s": {"ωB97M-V": [-27.5, -24.4, -22.4, -20.9], "PW6B95-D3(BJ)": [-26.8, -23.9, -22.0, -20.6], "PBE0-D3(BJ)": [-26.3, -23.5, -21.6, -20.3], "r²SCAN-D4": [-24.8, -22.3, -20.7, -19.5], "range": [2.7, 2.1, 1.7, 1.4]}, "ωB97M-V_log10_chance_per_collision": [-18.0, -15.0, -13.0, -11.6], "ωB97M-V_limited_at_300_°C_by": "a saddle", "ωB97M-V_tunnelling_factor_at_the_highest_saddle": [1.3, 1.2, 1.1, 1.1]}, "doubts": ["A single product has to lose its energy in collisions, so at a reactor's low pressure the rate can be far lower, or the product may fall apart in another way.", "Some of these results are doubtful; see the notes after them."], "notes_on_the_results": {"doubts": ["In ωB97X-D3(BJ) PtH(CH3)2(cod)Cl has a singlet form at least 23 kJ/mol lower, in which a new C–H bond has formed, so it may not last.", "The product's values are for its lowest isomer, whose new ligands are 168° apart. The path may end in a higher isomer that has them side by side, and no way between the two was sought."]}, "run_times": ["search over shapes, conformers and spins, with the learned potential OrbMol-v2, 2 runs (29 to 31 atoms): 167 to 180 s each on 16 vCPUs (AMD EPYC).", "ωB97X-D3(BJ) relaxations and vibrations, and single points in four functionals, in PySCF (29 atoms): 2,460 s on 8 vCPUs (AMD EPYC).", "search over shapes, conformers and spins, with the learned potential OrbMol-v2 (2 atoms): 10 s on 4 vCPUs (AMD EPYC).", "ωB97X-D3(BJ) relaxations and vibrations, and single points in four functionals, in PySCF (2 atoms): 8 s on 4 vCPUs (AMD EPYC).", "ωB97X-D3(BJ) relaxations and vibrations, and single points in four functionals, in PySCF (31 atoms): 3,939 s on 16 vCPUs (AMD EPYC).", "search for a reaction's path, with the learned potential OrbMol-v2, 2 runs (31 atoms): 2,010 to 2,409 s each on 16 vCPUs (AMD EPYC).", "ωB97X-D3(BJ) saddle search and vibrations, and single points in four functionals, in PySCF (31 atoms): 2,388 s on 16 vCPUs (AMD EPYC).", "ωB97X-D3(BJ) relaxation of a complex, its vibrations, and single points in four functionals, in PySCF (31 atoms): 2,638 s on 16 vCPUs (AMD EPYC)."]}